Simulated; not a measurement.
{"formula": "Ba4Rh3O10", "space_group": "P2_1/c", "property": "Bader charges", "method": {"name": "r²SCAN, with Bader's analysis of the density", "program": "our DFT code", "known_error": "In our tests on over 100 crystals, our DFT code's and VASP's mean charges of an element differed by 0.01 e in the median, and by about 0.3 e at most, in perchlorates, where our DFT code's match a calculation with all the electrons."}, "notes": ["Sites are numbered by element in the order of the structure's list, and are given only where an element's atoms differ by 0.05 e or more.", "A Bader charge is not an oxidation state: in a salt it's usually smaller, and in an alloy it also counts how the atoms share the space.", "Our own script averages the atoms' charges, and gives any maximum of the density on a bond between two like atoms of a non-metal or metalloid to those atoms.", "Electrons between the atoms, as in an electride, count as an atom's unless the density has a maximum there.", "The remaining notes are on the crystal's structure and ground state.", "Without a U, r²SCAN can turn an insulating oxide or halide with moments into a metal.", "r²SCAN can give a metal moments that are too large, or that the real one lacks, and can choose the wrong order."], "caution": "The crystal's structure or ground state is in some doubt; see the notes after the results.", "structure": {"cell": {"a": 7.256, "b": 13.183, "c": 5.74, "beta": 112.28}, "sites": [["Ba", "4e", 0.0713, 0.1392, 0.5246], ["Ba", "4e", 0.4763, 0.1052, 0.2296], ["Rh", "2a", 0, 0, 0], ["Rh", "4e", 0.2544, 0.6518, 0.6458], ["O", "4e", 0.0624, 0.1505, 0.0088], ["O", "4e", 0.2169, 0.5441, 0.3795], ["O", "4e", 0.2114, 0.5301, 0.8349], ["O", "4e", 0.2552, 0.7285, 0.9499], ["O", "4e", 0.4599, 0.1408, 0.7179]], "relaxed_in": "r²SCAN", "starting_structure": "a guess, made by putting other elements into another crystal's structure, and relaxing or resizing it with learned potentials"}, "values": {"mean_charges_e": {"Ba": 1.61, "Rh": 1.52, "O": -1.1}, "charges_of_unlike_sites_e": {"Rh1": 1.43, "Rh2": 1.57, "O1": -1.16, "O2": -1.09, "O3": -1.07, "O4": -1.05, "O5": -1.13}, "mean_basin_volumes_Å3": {"Ba": 23.0, "Rh": 10.7, "O": 13.0}}, "ground_state": {"method": "r²SCAN", "program": "our DFT code", "energy_above_hull_meV_per_atom": 0, "magnetic_order": "ferromagnetic", "kind_of_order_is_decided_in_this_method": false}, "notes_on_the_results": {"notes": ["The remaining notes are on the crystal's structure and ground state.", "The magnetic order is undecided, since the lowest states are too close to rank with confidence.", "The ground state leaves out spin–orbit coupling, which is strong on Rh, and can change or remove the moments, and with them the order and any gap."]}, "run_times": {"this_property": ["Our DFT code, r²SCAN single point with Bader charges (34 atoms, 192 k-points, spin-polarised): 3.2 min on 16 vCPUs (AMD EPYC)."]}}